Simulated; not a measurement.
{"property": "how strain changes a point defect's energies", "host": "zinc-blende GaAs", "formula": "GaAs", "defect": "Sn on a site of Ga paired with a vacancy of As", "symbol": "Sn_Ga–v_As", "method": "Plane-wave PAW DFT, in a supercell of 256 sites with one k-point away from Γ, Gaussian smearing of 0.01 eV and no symmetry, at 0 K and without vibrations, dispersion or spin–orbit coupling. Each charge starts from its own lowest site, structure and spin, which a search of many sites, rebonded shapes and random moves had found in r²SCAN and HSE06, without strain and with an older build. Other low shapes or spins were tried again here, and any that came lower was taken. HSE06 relaxed the atoms to 0.005 eV/Å without strain, and to 0.01 at each strain of the series. DD-r²SCAN and r²SCAN each moved the atoms again, without strain. Each method has its own lattice and elastic constants, and its cutoff's middle is 390 eV in HSE06, 450 eV in DD-r²SCAN and 450 eV in r²SCAN. DD-r²SCAN is a dielectric-dependent global hybrid on r²SCAN, whose 8.6% of exact exchange is the inverse of r²SCAN's optical permittivity. G₀W₀ gives only the slope of the host's gap, on r²SCAN's orbitals and lattice and among 6×6×6 k-points, and warned that its gap or screening isn't converged. Each relaxed cell was searched for lower electronic states. A strained one starts from the unstrained structure and magnetic order, so another form may come lower under strain. Dipoles come from the stress less the perfect supercell's, averaged over the defect's own symmetry. Charged formation energies have Kumagai and Oba's correction, with r²SCAN's static permittivity and its slope in the strain. Their dipoles take the band edge's own slope, in place of the program's estimated offset.", "known_error": "Against measurements, and as a share of their mean size, HSE06 missed the volumes of 12 dopants in Si, Ge, GaAs and diamond by 20% on average, the pressure shifts of 16 levels in Si, Ge, GaAs and InP by 19%, and the traceless dipoles of 6 defects in Si and diamond by 26%, with every clear sign right. Most of those levels' shifts are largely the band's own. No other host was checked, and so no oxide or nitride.", "definitions": "Strain and stress are positive in tension. The conventional cell's a lies along x and its b in the plane of x and y, and tensors are listed as xx, yy, zz, yz, xz and xy. The elastic dipole is minus the formation energy's slope in the strain, with the atoms' chemical potentials fixed. The relaxation volume is that energy's slope in the pressure, where 1 Å³ is 6.24 meV/GPa. It's the crystal's change of volume at a fixed number of sites. An atom's listed neighbours are only its nearest, and may leave out bonds that are over about a tenth longer. So these volumes and the series leave out the new site that a vacancy's atom may take elsewhere, which its formation volume and enthalpy would include. A charged defect's values depend on where its electrons go, and have the Fermi level tied to the valence band's top unless they name the conduction band. Where a strain splits either edge, dipoles and slopes take its mean, while the series takes the highest valence state and the lowest conduction one. Under biaxial strain the crystal is a film on the named plane with a free face, and under uniaxial stress a bar along the named direction with free sides, both by linear elasticity. Slopes are for the printed orientation under each equivalent plane or direction. The series takes at each sign the one that lowers the energy most, as if the defect could turn. Each charge is oriented and turned by itself, so the difference of two charges' printed slopes needn't be a level's.", "notes": ["By the search it can also take the charge -1, at which it wasn't strained.", "At a biaxial strain of -2% in HSE06, the charge 0 may have changed its form, as an atom moved 0.47 Å."], "host_crystal": {"space_group": "F-43m", "a_b_c_Å": {"HSE06": [5.684, 5.684, 5.684], "DD-r²SCAN": [5.658, 5.658, 5.658], "r²SCAN": [5.668, 5.668, 5.668]}, "volume_per_atom_Å3": {"HSE06": 22.95, "DD-r²SCAN": 22.64, "r²SCAN": 22.76}, "bulk_modulus_GPa": {"HSE06": 72, "DD-r²SCAN": 75, "r²SCAN": 72}, "elastic_constants_in_HSE06_GPa": {"C11": 117, "C12": 50, "C44": 60}, "band_gap_eV": {"HSE06": 1.28, "DD-r²SCAN": 1.4, "r²SCAN": 0.96}, "gap_under_pressure_meV_per_GPa": {"HSE06": 117.0, "DD-r²SCAN": 113.9, "r²SCAN": 110.7, "G₀W₀": 123.9}, "dipole_to_add_per_unit_charge_for_the_conduction_band_in_HSE06_eV": [8.4, 8.4, 8.4, 0.0, 0.0, 0.0]}, "states": [{"charge": 2, "net_spin_μB": 0, "structure_in_HSE06": {"point_group_within_0.04_Å": "3m", "in_words": "One Sn has 3 As at 2.69 Å, and lies 0.59 Å from a site of Ga, which in the perfect crystal has 4 neighbours at a mean 2.46 Å. A site of As, which in the perfect crystal has 4 neighbours at a mean 2.46 Å, is empty, with 1 Sn at 1.87 Å and 3 Ga at 2.85 to 2.86 Å from its middle. The host's other largest moves are Ga by 0.40 Å, Ga by 0.39 Å and Ga by 0.39 Å.", "nearest_atoms_Å": ["Sn -0.54 -0.54 0.54", "As -2.28 -2.28 -0.54", "As 0.54 -2.28 2.28", "As -2.28 0.54 2.28", "Ga 2.17 2.18 1.14", "Ga 2.17 -1.14 -2.17", "Ga -1.14 2.17 -2.17"]}, "Bader_charges_and_volumes_in_HSE06": "Sn +0.51 e and 34.2 Å³; the perfect host's As -0.82 e and 29.4 Å³; the perfect host's Ga +0.82 e and 16.5 Å³", "elastic_dipole_eV": {"HSE06": [5.0, 5.0, 5.0, 1.1, 1.1, -1.1], "DD-r²SCAN": [4.8, 4.8, 4.8, 1.2, 1.2, -1.2], "r²SCAN": [4.6, 4.6, 4.6, 1.2, 1.2, -1.2]}, "relaxation_volume_Å3": {"HSE06": 11.1, "DD-r²SCAN": 10.2, "r²SCAN": 10.2}, "relaxation_volume_with_the_Fermi_level_at_the_conduction_band_Å3": {"HSE06": 48.6, "DD-r²SCAN": 46.7, "r²SCAN": 45.7}, "slopes_of_the_formation_energy": {"meV_per_%_of_biaxial_strain": {"(0 0 1), (0 1 0), (1 0 0)": {"HSE06": -58, "DD-r²SCAN": -55, "r²SCAN": -53}}, "meV_per_%_of_strain_under_uniaxial_stress": {"[1 1 0], [1 0 -1], [0 1 -1]": {"HSE06": -17, "DD-r²SCAN": -15, "r²SCAN": -14}, "[1 -1 0], [0 1 1], [1 0 1]": {"HSE06": -39, "DD-r²SCAN": -39, "r²SCAN": -38}}}}, {"charge": 0, "net_spin_μB": 0, "structure_in_HSE06": {"point_group_within_0.04_Å": "m", "in_words": "One Sn has 3 As at 2.67 to 2.73 Å, and lies 0.50 Å from a site of Ga, which in the perfect crystal has 4 neighbours at a mean 2.46 Å. A site of As, which in the perfect crystal has 4 neighbours at a mean 2.46 Å, is empty, with 1 Sn at 2.00 Å, 2 Ga at 2.06 Å and 1 Ga at 2.82 Å from its middle. The host's other largest moves are Ga by 0.63 Å, Ga by 0.63 Å, Ga by 0.36 Å and As by 0.34 Å.", "nearest_atoms_Å": ["Sn 0.54 0.64 0.54", "Ga -1.54 -2.17 0.42", "Ga 0.42 -2.17 -1.54", "As 2.35 2.28 -0.54", "As -0.54 2.28 2.35", "As 2.25 -0.61 2.25", "Ga -2.14 1.04 -2.14", "As -3.15 -0.73 2.08"]}, "Bader_charges_and_volumes_in_HSE06": "Sn +0.55 e and 29.3 Å³", "elastic_dipole_eV": {"HSE06": [-6.5, 2.9, -6.5, 1.4, 5.0, 1.4], "DD-r²SCAN": [-6.8, 3.1, -6.8, 1.4, 4.8, 1.4], "r²SCAN": [-6.8, 2.9, -6.8, 1.3, 4.3, 1.3]}, "relaxation_volume_Å3": {"HSE06": -7.6, "DD-r²SCAN": -7.4, "r²SCAN": -7.9}, "slopes_of_the_formation_energy": {"meV_per_%_of_biaxial_strain": {"(0 0 1), (1 0 0)": {"HSE06": -19, "DD-r²SCAN": -22, "r²SCAN": -19}, "(0 1 0)": {"HSE06": 155, "DD-r²SCAN": 163, "r²SCAN": 161}}, "meV_per_%_of_strain_under_uniaxial_stress": {"[1 1 0], [0 1 1]": {"HSE06": -24, "DD-r²SCAN": -25, "r²SCAN": -23}, "[1 -1 0], [0 1 -1]": {"HSE06": 5, "DD-r²SCAN": 4, "r²SCAN": 4}, "[1 0 -1]": {"HSE06": 127, "DD-r²SCAN": 128, "r²SCAN": 123}, "[1 0 1]": {"HSE06": 25, "DD-r²SCAN": 32, "r²SCAN": 35}}}}], "levels": [{"transition": "(+2/0)", "above_the_valence_band_eV": {"HSE06": 0.66, "DD-r²SCAN": 0.62, "r²SCAN": 0.41}, "growth_of_its_distance_from_the_valence_band_meV_per_GPa": {"HSE06": -58, "DD-r²SCAN": -55, "r²SCAN": -56}, "growth_of_its_distance_from_the_conduction_band_meV_per_GPa": {"HSE06": 175, "DD-r²SCAN": 169, "r²SCAN": 167}}], "agreement_of_the_methods": "Each of the defect's volumes and slopes has 3 methods. Of the 13 that aren't close to zero, they agree on every sign, and their range is a median 6% of the largest size. They agree on the order of the charges' volumes.", "series_in_HSE06": {"hydrostatic_pressure": {"volume_change_%": [-1.5, 0.0, 1.5], "pressure_GPa": [1.12, 0.0, -1.04], "band_gap_eV": [1.413, 1.285, 1.158], "charge_+2": {"change_in_formation_energy_meV": [66, 0, -79], "the_same_at_the_conduction_band_meV": [323, 0, -332], "mean_distance_from_Sn_to_its_3_nearest_As_Å": [2.683, 2.692, 2.702], "mean_distance_from_an_empty_site_of_As_to_its_neighbours_Å": [2.559, 2.609, 2.655]}, "charge_0": {"change_in_formation_energy_meV": [-62, 0, 42], "mean_distance_from_Sn_to_its_3_nearest_As_Å": [2.681, 2.69, 2.7], "mean_distance_from_an_empty_site_of_As_to_its_neighbours_Å": [2.191, 2.233, 2.268]}, "(+2/0)_above_the_valence_band_eV": [0.597, 0.661, 0.722]}, "biaxial_strain_on_(0 0 1)_unless_another_is_named": {"strain_%": [-2.0, -1.0, 0.0, 1.0, 2.0], "stress_GPa": [-2.67, -1.29, 0.0, 1.2, 2.32], "volume_change_per_unit_strain": 1.15, "band_gap_eV": [1.392, 1.342, 1.285, 1.114, 0.947], "rise_of_the_valence_top_beyond_its_mean_slope_meV": [82, 39, 0, 72, 141], "what_spin–orbit_coupling_would_add_to_that_rise_meV": [1, 1, 0, -29, -48], "charge_+2": {"change_in_formation_energy_meV": [218, 120, 0, 75, 120], "the_same_at_the_conduction_band_meV": [433, 235, 0, -266, -555], "mean_distance_from_Sn_to_its_3_nearest_As_Å": [2.678, 2.686, 2.692, 2.699, 2.707], "mean_distance_from_an_empty_site_of_As_to_its_neighbours_Å": [2.529, 2.571, 2.609, 2.645, 2.68]}, "charge_0": {"plane": ["(0 1 0)", "(0 1 0)", null, "(0 0 1)", "(0 0 1)"], "change_in_formation_energy_meV": [-466, -190, 0, -26, -67], "mean_distance_from_Sn_to_its_3_nearest_As_Å": [2.677, 2.689, 2.69, 2.7, 2.709], "mean_distance_from_an_empty_site_of_As_to_its_neighbours_Å": [2.116, 2.165, 2.233, 2.257, 2.284]}, "(+2/0)_above_the_valence_band_eV": [0.319, 0.506, 0.661, 0.611, 0.568]}, "uniaxial_stress_along_[1 1 0]_unless_another_is_named": {"strain_%": [-1.0, 0.0, 1.0], "stress_GPa": [-1.25, 0.0, 1.19], "volume_change_per_unit_strain": 0.56, "band_gap_eV": [1.27, 1.285, 1.2], "rise_of_the_valence_top_beyond_its_mean_slope_meV": [59, 0, 34], "what_spin–orbit_coupling_would_add_to_that_rise_meV": [-24, 0, -7], "charge_+2": {"direction": ["[1 1 0]", null, "[1 -1 0]"], "change_in_formation_energy_meV": [127, 0, 24], "the_same_at_the_conduction_band_meV": [98, 0, -145], "mean_distance_from_Sn_to_its_3_nearest_As_Å": [2.691, 2.692, 2.698], "mean_distance_from_an_empty_site_of_As_to_its_neighbours_Å": [2.589, 2.609, 2.623]}, "charge_0": {"direction": ["[1 0 -1]", null, "[1 1 0]"], "change_in_formation_energy_meV": [-133, 0, -28], "mean_distance_from_Sn_to_its_3_nearest_As_Å": [2.684, 2.69, 2.692], "mean_distance_from_an_empty_site_of_As_to_its_neighbours_Å": [2.229, 2.233, 2.242]}, "(+2/0)_above_the_valence_band_eV": [0.531, 0.661, 0.635]}}, "run_times": ["r²SCAN relaxation and search for lower states of the perfect supercell, in the DFT code (256 atoms): 281 s on 32 vCPUs (AMD EPYC).", "r²SCAN relaxation, in the DFT code, 5 runs (255 atoms): 349 to 971 s each on 16 vCPUs (AMD EPYC 9755, Intel Xeon 6975P-C).", "HSE06 relaxation and search for lower states of the perfect supercell, in the DFT code (256 atoms): 90 s on one H200.", "HSE06 relaxation and search for lower states, in the DFT code, 2 runs (255 atoms): 89 to 92 s each on one H100.", "HSE06 relaxations and searches for lower states under strain of the perfect supercell, in the DFT code, 6 runs (256 atoms): 169 to 315 s each on one H200.", "HSE06 relaxations and searches for lower states under strain, in the DFT code, 2 runs (255 atoms): 653 to 697 s each on one H100.", "DD-r²SCAN relaxation and search for lower states of the perfect supercell, in the DFT code (256 atoms): 122 s on one H200.", "DD-r²SCAN relaxation and search for lower states, in the DFT code, 2 runs (255 atoms): 114 to 121 s each on one H100.", "r²SCAN relaxation and search for lower states, in the DFT code, 2 runs (255 atoms): 531 to 550 s each on 32 vCPUs (Intel Xeon 6975P-C)."]}